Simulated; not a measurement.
{"formula": "MnTeS", "space_group": "F-43m", "property": "band gap", "method": {"name": "HSE06, without phonons or spin–orbit coupling", "program": "dft", "known_error": "In our tests on 44 magnetic insulators of 3d metals, HSE06 missed the measured gap, mostly an edge of absorption, by 0.7 eV on average, and was usually too wide."}, "notes": ["Whether the gap is direct is judged in the zone of the magnetic cell, which is twice as large as the crystal's primitive cell and folds its bands.", "Spin–orbit coupling, which is left out, may narrow or close this gap.", "In our tests on 257 tellurides, it took 0.2 eV off the gap in the median, and up to 0.6.", "HSE06 can hold up moments and open a false gap in a compound that is really a metal, as many with one d electron or a mixed valence are.", "HSE06 with spin–orbit coupling isn't set up here for magnets.", "The remaining notes are on the crystal's structure and ground state.", "r²SCAN can choose the wrong magnetic order, or give one to a crystal that really has none."], "caution": "The crystal's structure or ground state is in some doubt; see the notes after the results.", "structure": {"cell": {"a": 10.359}, "sites": [["Mn", "16e", 0.1088, 0.1088, 0.1088], ["Te", "16e", 0.3712, 0.3712, 0.3712], ["S", "16e", 0.8828, 0.8828, 0.8828]], "relaxed_in": "r²SCAN", "starting_structure": "a guess, made by putting other elements into another crystal's structure, and relaxing or resizing it with learned potentials"}, "values": {"band_gap_eV": 0.37, "gap_type": "indirect", "least_direct_gap_eV": 0.71, "band_gap_with_spin_orbit_eV": null}, "ground_state": {"method": "r²SCAN", "program": "dft", "energy_above_hull_meV_per_atom": 139, "band_gap_eV": 0.11, "band_gap_with_spin_orbit_eV": 0.0, "magnetic_order": "antiferromagnetic"}, "notes_on_the_results": {"notes": ["The remaining notes are on the crystal's structure and ground state.", "In its magnetic order, a distortion strains the crystal by up to 2.6% and shifts atoms by up to 0.09 Å, which is averaged out in the structure that is given.", "Calculated moments can open a gap as narrow as this crystal's in one that is really a metal, as r²SCAN's do in TaSe₂, though a real gap may also be wider."]}, "run_times": {"this_property": ["HSE06 single point with band energies, 5 runs (24 atoms, 18 k-points, spin-polarised): from 56 s (bands at 6 k-points) to 77 s (bands at 9 k-points) on 32 vCPUs (AMD EPYC), summing to 5.5 min.", "PBEsol+U single point, 6 runs (24 atoms, 4 k-points, spin-polarised): 9 to 12 s each on 4 vCPUs (AMD EPYC), summing to 63 s.", "PBEsol+U search for the lowest filling of the orbitals (24 atoms, 4 k-points, spin-polarised, light settings): 29 s on 4 vCPUs (AMD EPYC).", "Together these used 3.1 vCPU-hours."]}}